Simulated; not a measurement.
{"material": "Pm-3m TmMg(100) on R-3m SrCeN₂(10-14)", "family": "metals on semiconductors and insulators", "design": {"substrate": "SrCeN2", "film": "TmMg", "fit": 1}, "method": "One abrupt interface between two stoichiometric slabs in vacuum, at 0 K, with the film strained to the substrate. Indices are on the axes of each space group's standard setting. Each crystal was relaxed beforehand in r²SCAN+rVV10 in VASP. The learned potential PET-MAD ranked its faces and endings, and with D3 chose the arrangement, and but for magnetic metals and some other magnets set the film's thinning and inner displacements and each slab's far face, which DFT holds as they are. r²SCAN+rVV10 in our DFT code (PAW, 480 eV, dipole correction) relaxed up to 6 Å on each side of the interface, and the same atoms of each slab alone, for up to three pairs of endings. The values are those of the pair with the highest work of separation less the cost of its two cuts, which is the potential's less what the bare slabs gain in DFT. Band edges are those of the unstrained bulk crystals in HSE06, plus any spin–orbit shift from r²SCAN in VASP, lined up by the atoms' potentials in each slab's middle, and followed to the interface along any field there.", "check_against_measurements": {"summary": "The barriers were compared with published measurements on 249 pairs, whatever face was measured and with a pair's two barriers related by its measured gap, and were 0.45 eV off for electrons and 0.53 for holes (root mean square), with the largest misses on wide gaps. Their differences between two substrates under one metal beat predicting none, though for electrons only narrowly without the gaps of over 5 eV, but those between two metals on one substrate didn't: they were 0.44 eV off against 0.38, though 70% of those measured at 0.2 eV or more had the right sign. The works were compared with those of 62 pairs, mostly from liquid drops on ceramics or glass and then raised by 28% (the median by which the solid metals' calculated surface energies exceed their liquids' measured surface tensions), and were 0.76 J/m² too high on average, most of all on nitrides, SiC and diamond, and their differences were worse than predicting none (1.04 against 0.54 J/m²). The dipole is unchecked. Where two metals' barriers were calculated to differ by 0.65 eV or more, the measured difference was typically a third of that, so a ranking of metals is the calculation's, and may not hold in real contacts. The 25 electron barriers that were calculated at 0.6 eV or less, with 1.5 eV or more for holes, were 0.5 eV too low on average. About a fifth of the library was added after this comparison: most of its magnets, ordered alloys and semimetals, every crystal of over 24 atoms, and those with Pr, Nd or a noble gas. Eleven electron barriers with those metals, seven of them Cr's, were then 0.77 eV off, or 0.43 without Cr on BN, which was 2.2 eV too low. Three more were stopped unfinished.", "properties": {"electron barrier": {"bar": "missed, with an error in a change of substrate of 0.63 eV, against a bar of 0.40 and 1.31 for predicting no change", "least_change_taken_as_resolved": "0.65 eV"}, "hole barrier": {"bar": "missed, with an error in a change of substrate of 0.80 eV, against a bar of 0.40 and 1.71 for predicting no change", "least_change_taken_as_resolved": "0.8 eV"}}, "failed": {"a barrier's change between two metals on one substrate": "an error of 0.44 eV, against a bar of 0.40 and 0.38 for predicting no change", "work of separation": "an error in a change of 1.04 J/m², against a bar of 0.45 and 0.54 for predicting no change"}}, "known_limit": "Against measurements of liquid metals on crystals with a gap, this method's works of separation did worse than predicting no change. They are those of ideal, clean faces, and can be many times the measured ones, above all on diamond, SiC and nitrides. Where our DFT code holds a lanthanide's 4f shell in the core, it uses pslibrary's PAW files with an added f projector. That projector was set by agreement with VASP, so a repeat in VASP isn't wholly independent.", "warnings": ["The 4f electrons of Tm are held in the core, as for a trivalent atom, by pslibrary's PAW files with an added f projector that was set by agreement with VASP.", "Nothing tests how far the two crystals would react in time, or whether this interface could be grown. Other faces, endings or oxygen contents can give very different values."], "caution": "Some of these results are doubtful; see the notes after them.", "substrate": {"formula": "SrCeN2", "space_group": "R-3m", "lattice_lengths_A": [3.631, 3.631, 17.903], "face": "(10-14)", "cells_in_the_ending": 1, "outer_planes_before_relaxing": "SrCeN₂, SrCeN₂ at 2.7 Å", "on_the_relaxed_bare_face": "each element's outermost atom lies at a depth of 0.0 Å for Sr, 0.1 Å for N and 0.1 Å for Ce", "hse06_gap_eV": 1.97, "r2scan_rvv10_gap_without_spin_orbit_coupling_eV": 1.41, "spin_orbit_coupling_included": true, "bare_ionisation_energy_eV": 3.58, "bare_electron_affinity_eV": 1.6}, "film": {"formula": "TmMg", "space_group": "Pm-3m", "lattice_lengths_A": [3.736, 3.736, 3.736], "face": "(100)", "cells_in_the_ending": 1, "outer_planes_before_relaxing": "Tm, Mg at 1.9 Å", "on_the_relaxed_bare_face": "each element's outermost atom lies at a depth of 0.0 Å for Tm and 1.9 Å for Mg", "note": "The lattice lengths are the unstrained crystal's, and the bare levels the strained film's.", "bare_work_function_eV": 3.13}, "fit": "2 cells of TmMg(100) on 1 of SrCeN₂(10-14), with [010] along [1-210], in 26.5 Å² and 52 atoms; the film is strained by −2.4% and −2.8% in the plane and +3.6% along its normal", "values": {"electron_barrier_eV": 0.17, "hole_barrier_eV": 1.8, "work_of_separation_J_per_m2": 2.34, "shortest_distance_across_A": 2.19, "interface_dipole_eV": 1.35}, "standard_errors": {"electron_barrier_eV": 0.2, "hole_barrier_eV": 0.2, "interface_dipole_eV": 0.2}, "definitions": {"electron_barrier_eV": "The substrate's conduction edge less the Fermi level.", "hole_barrier_eV": "The Fermi level less the substrate's valence edge.", "work_of_separation_J_per_m2": "The energy to part the interface into two relaxed slabs, with the film still strained.", "shortest_distance_across_A": "The shortest distance between an atom of the substrate and one of the film.", "interface_dipole_eV": "How far joining raises the film's levels against the substrate's, from where a common vacuum level puts them.", "standard_errors": "Rough allowances for tied endings, a field in a slab, charge in r²SCAN's bands or a semimetal's gap on the k-mesh. They aren't statistical, and leave out the method's own error."}, "search": ["the learned potential PET-MAD, with D3's dispersion, relaxed 32 placings of 2 pairs of endings, and has a work of separation of 2.35 J/m² for this one", "SrCeN₂ ends, before relaxing and in one cell of its face, in SrCeN₂, SrCeN₂ at 2.7 Å", "TmMg ends, before relaxing and in one cell of its face, in Tm, Mg at 1.9 Å", "the potential has no spin, and was given Y in place of Tm"], "other_endings": ["in the same DFT with TmMg ending in Mg, Tm at 1.9 Å, which ranks 0.72 J/m² behind: electron barrier 0.28 eV, hole barrier 1.69 eV, dipole +1.61 eV and work of separation 1.65 J/m², with a bare work function of 3.49 eV for TmMg and Mg–N nearest across (its joined cell's furthest atom, of Mg, moved 0.23 Å)"], "bonding": "shortest distance across 2.19 Å (Tm–N, the film's atom first); contacts within 1.17 times their covalent radii and 0.7 Å of both atoms' shortest: Tm–N 7.6 per nm² at 2.19–2.22 Å", "structure": {"cell_A": [[3.631, 0.0, 0.0], [0.0, 7.294, 0.0], [0.0, 0.0, 50.4]], "symbols": "N Sr Ce N N Sr Ce N N Sr Ce N N Sr Ce N N Sr Ce N N Sr Ce N N Sr Ce N N Sr Ce N N Sr Ce N Mg Tm Mg Tm Mg Tm Mg Tm Mg Tm Mg Tm Mg Tm Mg Tm", "substrate_atoms": 36, "positions_from_the_learned_potential_A": [[1.81, 2.22, 6.77], [3.63, 0.12, 6.65], [0.01, 3.73, 6.81], [1.8, 5.39, 6.97], [0.01, 3.94, 9.11], [1.82, 1.91, 9.31], [1.81, 5.59, 9.27], [3.63, 7.19, 9.41], [1.82, 5.77, 11.71], [3.63, 3.74, 11.85], [3.63, 0.09, 11.85], [1.82, 1.71, 12.0], [3.63, 0.28, 14.28], [1.82, 5.55, 14.43], [1.82, 1.9, 14.43], [3.63, 3.52, 14.57], [1.82, 2.09, 16.85], [3.63, 0.06, 17.0], [3.63, 3.71, 17.0], [1.82, 5.32, 17.14], [3.63, 3.9, 19.43], [1.82, 1.87, 19.57], [1.82, 5.52, 19.57], [3.63, 7.13, 19.72], [1.82, 5.71, 22.0], [3.63, 3.68, 22.15], [3.63, 0.03, 22.15], [1.82, 1.65, 22.29], [3.63, 0.24, 24.61], [1.81, 5.5, 24.69], [1.82, 1.83, 24.67], [3.62, 3.5, 24.88], [1.81, 2.01, 27.38], [3.63, 0.01, 27.22], [0.01, 3.66, 27.18], [1.8, 5.29, 27.45], [0.0, 0.02, 43.75], [1.82, 1.84, 41.68], [0.01, 0.02, 39.66], [1.82, 1.84, 37.67], [0.0, 0.02, 35.73], [1.82, 1.83, 33.72], [0.01, 0.04, 31.63], [1.82, 1.88, 29.64], [0.0, 3.66, 43.75], [1.82, 5.49, 41.68], [0.01, 3.66, 39.66], [1.82, 5.49, 37.67], [0.0, 3.66, 35.73], [1.82, 5.49, 33.71], [0.0, 3.65, 31.67], [1.82, 5.45, 29.69]], "relaxed_positions_A": [[1.81, 2.22, 6.77], [3.63, 0.12, 6.65], [0.01, 3.73, 6.81], [1.8, 5.39, 6.97], [0.01, 3.94, 9.11], [1.82, 1.91, 9.31], [1.81, 5.59, 9.27], [3.63, 7.19, 9.41], [1.82, 5.77, 11.71], [3.63, 3.74, 11.85], [3.63, 0.09, 11.85], [1.82, 1.71, 12.0], [3.63, 0.28, 14.28], [1.82, 5.55, 14.43], [1.82, 1.9, 14.43], [3.63, 3.52, 14.57], [1.82, 2.09, 16.85], [3.63, 0.06, 17.0], [3.63, 3.71, 17.0], [1.82, 5.32, 17.14], [3.63, 3.9, 19.43], [1.82, 1.87, 19.57], [1.82, 5.52, 19.57], [3.63, 7.13, 19.72], [1.82, 5.71, 22.0], [3.63, 3.68, 22.15], [3.63, 0.03, 22.15], [1.82, 1.65, 22.29], [3.63, 0.24, 24.64], [1.82, 5.5, 24.7], [1.82, 1.82, 24.67], [3.63, 3.49, 24.92], [1.81, 2.03, 27.47], [3.63, 0.02, 27.28], [0.0, 3.66, 27.21], [1.81, 5.29, 27.54], [0.0, 0.02, 43.57], [1.81, 1.84, 41.5], [0.0, 0.02, 39.49], [1.82, 1.84, 37.5], [0.0, 0.02, 35.56], [1.82, 1.84, 33.62], [-0.0, 0.04, 31.62], [1.82, 1.88, 29.68], [0.0, 3.67, 43.57], [1.81, 5.49, 41.5], [0.0, 3.66, 39.49], [1.82, 5.49, 37.5], [0.0, 3.66, 35.56], [1.82, 5.49, 33.61], [-0.0, 3.65, 31.66], [1.82, 5.45, 29.72]], "largest_force_eV_per_A": 0.029}, "notes_on_the_results": {"warnings": ["The Fermi level has reached r²SCAN's own conduction band, whose carriers hold it back, so the barriers are less sure. The edges are read just behind the relaxed atoms."]}, "run_times": ["structure search with the learned potential PET-MAD and D3 (52 atoms): 73 s on 16 vCPUs (Intel Xeon).", "r²SCAN+rVV10 potentials and edges of a bulk crystal in our DFT code (4 atoms): 7 s on 16 vCPUs (AMD EPYC).", "HSE06 band edges of a bulk crystal in our DFT code (4 atoms): 21 s on 16 vCPUs (AMD EPYC).", "r²SCAN+rVV10 relaxation of a slab in our DFT code, 3 runs (36 to 52 atoms): 898 to 1,696 s each on 16 vCPUs (AMD EPYC, Intel Xeon).", "r²SCAN+rVV10 single point of a slab in our DFT code, 3 runs (36 to 52 atoms): 192 to 1,088 s each on 16 vCPUs (AMD EPYC, Intel Xeon).", "r²SCAN+rVV10 relaxation of a slab in our DFT code, 2 runs (16 atoms): 24 to 36 s each on 16 vCPUs (AMD EPYC).", "r²SCAN+rVV10 single point of a slab in our DFT code, 2 runs (16 atoms): 16 to 25 s each on 16 vCPUs (AMD EPYC)."]}